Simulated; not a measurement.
{"formula": "Sc3Rh3Ga8", "space_group": "Immm", "property": "plasma frequency and Fermi velocity", "method": {"name": "r²SCAN", "program": "The DFT code and BoltzTraP2 26.3.1", "known_error": "In our tests on 28 metals, its plasma frequencies missed the measured ones by 13% in the median and were mostly too high, most of all in the magnets Fe and FeSn, at 1.7 and 2.6 times the measured."}, "notes": ["BoltzTraP2 interpolated the bands from 2900 irreducible k-points. The sums over the Fermi surface are at 300 K, without spin–orbit coupling. The plasma frequency is Drude's, unscreened. All electrons are taken to have one mean free path λ, which isn't calculated. Correlations that make electrons heavier are left out."], "structure": {"cell": {"a": 4.052, "b": 9.617, "c": 11.99}, "sites": [["Sc", "2a", 0, 0, 0], ["Sc", "4i", 0, 0, 0.3325], ["Rh", "2d", 0.5, 0, 0.5], ["Rh", "4h", 0, 0.2164, 0.5], ["Ga", "8l", 0, 0.2858, 0.1257], ["Ga", "8l", 0, 0.373, 0.3319]], "relaxed_in": "r²SCAN", "starting_structure": "a guess, made by putting other elements into a known structure and scaling its cell"}, "values": {"plasma_frequency_eV": 3.09, "rms_fermi_velocity_1e5_m_per_s": 3.56, "resistivity_times_mean_free_path_1e-16_ohm_m2": 20.3, "lowest_plasma_frequency_eV": 2.52, "highest_plasma_frequency_eV": 3.34, "resistivity_times_mean_free_path_along_best_axis_1e-16_ohm_m2": 18.0, "resistivity_times_mean_free_path_along_worst_axis_1e-16_ohm_m2": 25.9}, "ground_state": {"method": "r²SCAN", "program": "dft", "energy_above_hull_meV_per_atom": 81, "magnetic_order": "none"}, "notes_on_the_results": {"notes": ["The plasma frequency is 3.34 eV along a, 3.33 along b and 2.52 along c, with a root mean square of 3.09. On their own k-mesh, these sums have 0.48 states per eV and atom at the Fermi level.", "The resistivity times λ is 18.0 × 10⁻¹⁶ Ω m² along a, 18.7 along b and 25.9 along c, with a harmonic mean of 20.3."]}, "run_times": {"this_property": ["r²SCAN single point with band energies, 10 runs (14 atoms, 192 k-points): from 11 s (bands at 64 k-points) to 59 s (bands at 1,450 k-points) on 16 vCPUs (AMD EPYC), summing to 5.5 min.", "BoltzTraP2, band interpolation and Boltzmann transport, 5 runs (14 atoms): from 3 s (7 bands, 64 irreducible k-points) to 52 s (8 bands, 2,900 irreducible k-points) on 4 vCPUs (AMD EPYC), summing to 71 s.", "Together these used 94 vCPU-minutes."]}}